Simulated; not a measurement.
{"formula": "NdO(NO3)", "space_group": "Pcca", "property": "effective masses", "method": {"name": "r²SCAN+rVV10 without spin–orbit coupling or phonons, as the bare bands' conductivity masses, averaged over each edge's carriers at 300 K", "program": "Our DFT code and BoltzTraP2 26.3.1"}, "notes": ["The layers lie in the ac plane.", "A carrier's mass is the harmonic mean over directions.", "The distance to the next band is the least at one k-point, among the states within 0.1 eV of the edge.", "Real 4f levels, which are left out, can lie within the gap, and then take the place of a band edge.", "Values are capped at 50 mₑ. A heavier mass is only rough, and the interpolation's noise can make it far too light.", "Coordinates of k are in the reciprocal axes of the conventional cell.", "The remaining notes are on the crystal's structure and ground state.", "Nd is calculated as trivalent, with its 4f electrons held in the core, so their moment and levels are left out. Its PAW file is pslibrary's, regenerated with an added f projector that was set by agreement with VASP.", "The gap in r²SCAN+rVV10 is usually too narrow, but the 4f levels that are left out, above all Pr's and Tb's, can really lie inside a wide gap, and make the real one narrower still."], "caution": "Some of these results are doubtful; see the notes after them.", "values": {"electron_mass_mₑ": 9.7, "electron_masses_by_direction_mₑ": {"along c": 5.9, "along a": 8.1, "along b": "over 50"}, "electron_mass_within_layers_mₑ": 6.8, "electron_density_of_states_mass_mₑ": 12, "effective_density_of_conduction_states_at_300_K_per_cm3": 1e+21, "conduction_bottom_at": "near k = (0.29, 0, 0)", "distance_to_the_next_conduction_band_eV": 0.0, "hole_mass_mₑ": 3.5, "hole_masses_by_direction_mₑ": {"along a": 2.1, "along c": 3.3, "along b": 11}, "hole_mass_within_layers_mₑ": 2.6, "hole_density_of_states_mass_mₑ": 9.3, "effective_density_of_valence_states_at_300_K_per_cm3": 7.1e+20, "valence_top_at": "near k = (0, 0.5, 0.4)", "distance_to_the_next_valence_band_eV": 0.0}, "structure": {"cell": {"a": 5.684, "b": 9.082, "c": 5.685}, "sites": [["Nd", "4c", 0, 0.132, 0.25], ["N", "4c", 0, 0.6332, 0.25], ["O", "4c", 0, 0.5012, 0.25], ["O", "4d", 0.25, 0, 0.009], ["O", "8f", 0.1338, 0.2921, 0.8866]], "relaxed_in": "r²SCAN+rVV10", "starting_structure": "a guess, made by putting other elements into another crystal's structure, and relaxing or resizing it with learned potentials"}, "ground_state": {"method": "r²SCAN+rVV10", "program": "our DFT code", "energy_above_hull_meV_per_atom": 0, "magnetic_order_without_4f_moments": "none"}, "notes_on_the_results": {"notes": ["Electrons, whose edge lies at a point near k = (0.29, 0, 0): 5.91 mₑ along c, 8.08 along a and 64 along b, with a harmonic mean of 9.72. Within the layers the mass runs from 5.91 mₑ along c to 8.08 along a, with a harmonic mean of 6.83. Their density-of-states mass, with all bands and valleys, is 11.9 mₑ. At the edge's own wavevector, the next band lies 0.15 eV higher. Among the states within 0.1 eV of the edge, that vertical distance falls to zero.", "HSE06 puts the valence top at zone-boundary point k = (0.5, 0, 0), so the holes' masses may differ from these.", "The remaining notes are on the crystal's structure and ground state.", "Learned potentials relaxed some other structures of this formula and put them higher, and DFT didn't calculate them, so one may still be lower."], "on_the_method": {"known_error": "We have no test on bands as narrow as its electrons' and holes', whose masses depend strongly on the functional, and whose real carriers often hop as small polarons."}}, "run_times": {"this_property": ["Our DFT code, r²SCAN+rVV10 single point with band energies, 5 runs (24 atoms, 36 k-points): from 8 s (bands at 253 k-points) to 43 s (bands at 320 k-points) on 16 vCPUs, summing to 2.2 min.", "Our DFT code, r²SCAN+rVV10 single point with band energies (24 atoms, 36 k-points, bands at 1 k-point): 13 s on 4 vCPUs (Intel Xeon).", "BoltzTraP2, band interpolation and Boltzmann transport (24 atoms, 10 bands, 522 irreducible k-points): 6 s on 4 vCPUs (Intel Xeon).", "Together these used 36 vCPU-minutes."]}}